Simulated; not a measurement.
{"reaction": "MoO2Br2 + Si(OH)2(OSiH3)2 → MoO2(OSi(OH)(OSiH3)2)Br + HBr", "site": "Si(OH)2(OSiH3)2 stands for a geminal silanol. The surface is silica.", "what": "Exchange. It breaks Mo–Br and H–O, and makes Mo–O and H–Br.", "about": "In area-selective deposition, unwanted growth often starts at a few sites or flaws of the surface that should stay bare. This is one first reaction at such a site, of a precursor, a fragment of one, an inhibitor, a co-reactant or a by-product. The second reactant is a small molecule that stands for one site of a surface, and its other groups only cap the bonds that would go on into the solid. It's free in the gas, so it lacks the solid's stiffness, crowding and neighbouring sites, and a cap that bends round and binds can set a value or a trend. Each molecule is taken as a monomer, though some dimerise, as many of Al's do. The entropies and rates are those of two free molecules, so they don't give a chance of sticking to a surface. The reaction was listed by rule, so the same pair may react faster in another way, and its molecules may never have been made. A complex may be held by a cap, and needn't be the lowest. Formulas show which atoms were joined at the start, and no multiple bonds.", "method": {"program": "PySCF 2.15.1, in Gaussian basis sets with density fitting. Elements beyond Kr have scalar-relativistic core potentials, and lighter ones no relativity.", "search": "The learned potential OrbMol-v2 searched each molecule's shapes, conformers and spins. It sought the path from random guesses with the bonds half made, and by drawing the free molecules together, and followed each saddle down on both sides. Isomers of one complex are taken to interconvert freely.", "structures": "The lowest few forms of each molecule and the lowest path's saddles were relaxed in ωB97X-D3(BJ), in def2-TZVP with def2-SVP on C and H. So were that path's intermediates, and the reactants' complex and the deepest one where the potential binds them by over 34 kJ/mol, in one whole spin. That functional also gave the harmonic vibrations (by finite differences), the dipoles, the Mayer bond orders and the Hirshfeld charges, whose free atoms are spherical, spin-restricted Hartree–Fock ones.", "energies": "Single points on those structures in def2-TZVPD, with no counterpoise correction. ωB97M-V is the main method, and each molecule has the spin that is lowest in it. Open shells are unrestricted, and so is a singlet saddle, pair's complex or molecule with a partly filled d shell, where ωB97X-D3(BJ) finds that lower. Those states were tested for stability only in that functional, from which the others start. The d⁰ molecules of Cr, Ru and Os were tested too, unless a doubt says otherwise, but are taken as open shells only where all four functionals prefer that by 8 kJ/mol or more, since exact exchange favours it. Other singlet molecules are restricted and untested. r²SCAN has no exact exchange, and usually puts barriers too low. Spin–orbit coupling is left out, but for the levels of free O, OH and halogen atoms, which are from separate first-order PBE0 runs in our DFT code.", "thermal_terms": "Ideal gases at 1 bar, of rigid rotors with unscaled harmonic vibrations, each in one conformer. The entropy of modes under about 100 cm⁻¹ is damped by Grimme's formula. All the methods share these terms.", "rates": "Transition-state theory from the free reactants over each saddle, with Eckart's tunnelling. That is in series with their meeting, as hard spheres 5 Å across, and with the products' parting, by detailed balance with such a meeting (or for a single product, with its falling apart at kT/h). They're forward rates, in the limit of high pressure, with any complex in a steady state. An error of 10 kJ/mol changes one eightfold at 300 °C. The shared entropies' error can be tenfold too, and isn't in the spread."}, "known_errors": ["Against measurements on small molecules, ωB97M-V missed three of our five marks. Its reaction enthalpies are off by 7 kJ/mol on average (8%) in 27 cases with no transition metal, which passed, and by 20 (24%) in 14 with one, which missed. Its 16 rates of abstraction are off threefold on average, which passed. Its 12 other rates are off twentyfold, and their changes between like cases by 106%, which missed. The worst are its only two of transition metals: Ti(NMe2)4 with NH3 is ten million times too slow, for no known reason, and Fe(CO)4 with H2, which changes spin, 20,000 times too fast. Its 20 activation energies are off by 7 kJ/mol (42%), which missed. In that order CCSD(T), which lacks that Ti case, is off by 6%, 16%, elevenfold, eightfold and 21%. Four more cases have no calculated rate. Nearly all the rates are of silanes and germanes, and none is of Mo, W, Ru, Rh or Ir, nor of an exchange between centres, a silylation, an addition to an oxo or a transfer of O.", "In 47 random cases with a rate, most of them small, a separate search from other random starts gave one over ten times higher in 1 (2%), by 300,000 times, and over ten times lower in 2.", "DFT refines only the potential's lowest saddle for a stage, unless that fails. ", "No site's model was checked against a measurement on a surface. So a small difference between two sites may be chance."], "molecules": {"MoO2Br2": {"spin": "singlet", "reacting_bonds": ["Mo–Br 2.38 Å, order 1.03"], "charges_e": ["Mo +0.83"], "dipole_D": 1.25, "symmetry_number": 2}, "Si(OH)2(OSiH3)2": {"spin": "singlet", "reacting_bonds": ["H–O 0.96 Å, order 0.93"], "dipole_D": 1.16, "symmetry_number": 1}, "MoO2(OSi(OH)(OSiH3)2)Br": {"spin": "singlet", "reacting_bonds": ["Mo–O 1.85 Å, order 0.88"], "charges_e": ["Mo +0.92"], "dipole_D": 1.95, "symmetry_number": 1}, "HBr": {"spin": "singlet", "reacting_bonds": ["H–Br 1.42 Å, order 0.99"], "dipole_D": 0.95, "symmetry_number": 1}}, "reaction_enthalpy_at_298_K_kJ_mol": {"ωB97M-V": -0.6, "PW6B95-D3(BJ)": -0.4, "PBE0-D3(BJ)": 4.5, "r²SCAN-D4": 3.2, "range": "5.1 kJ/mol, of values near zero", "signs": "too near zero to tell"}, "of_which_zero_point_kJ_mol": -9.3, "reaction_entropy_at_298_K_J_mol_K": -44.1, "ωB97M-V_reaction_free_energy_at_1_bar_kJ_mol": {"100 °C": 16.4, "200 °C": 21.5, "300 °C": 26.7, "400 °C": 31.8}, "paths": [{"whole_spin": "singlet", "tries": 224, "path": "The lowest found. A lower one may exist.", "stages": [{"saddle_between": "the reactants' complex and the products' complex, by descents on the potential, whose saddle is like this one", "imaginary_mode_cm-1": "625i", "enthalpy_over_the_free_reactants_at_298_K_kJ_mol": {"ωB97M-V": 30.3, "PW6B95-D3(BJ)": 25.4, "PBE0-D3(BJ)": 25.7, "r²SCAN-D4": 23.6, "range": "6.7 kJ/mol, 26% of their mean size", "signs": "agree"}, "of_which_zero_point_kJ_mol": -7.8, "entropy_at_298_K_J_mol_K": -217.5, "parting": ["Mo–Br 2.88 Å, order 0.48", "H–O 1.40 Å, order 0.20"], "forming": ["Mo–O 1.98 Å, order 0.62", "H–Br 1.55 Å, order 0.70"], "other_bonds_between_the_two": ["Mo–H 2.54 Å, order 0.12"], "charge_on_the_first_reactants_atoms_e": 0.04, "structure_Å": "Mo 0.00 0.00 0.00; Br -1.73 1.44 0.91; Br -2.11 -1.95 -0.08; O 1.04 1.12 -0.66; O 0.78 -0.59 1.33; O 0.27 -1.37 -1.40; H -0.91 -2.05 -1.06; Si 1.14 -1.19 -2.80; O 0.98 -2.53 -3.69; H 1.64 -3.22 -3.59; O 2.67 -0.91 -2.43; Si 3.73 0.32 -2.10; H 3.92 0.42 -0.64; H 5.02 -0.04 -2.75; H 3.22 1.59 -2.66; O 0.47 0.05 -3.61; Si -0.70 1.15 -3.27; H -1.38 0.74 -2.00; H -0.13 2.50 -3.11; H -1.72 1.12 -4.35"}], "lowest_complexes_found": [{"what": "the reactants' complex", "enthalpy_over_the_free_reactants_at_298_K_kJ_mol": {"ωB97M-V": -45.0, "PW6B95-D3(BJ)": -45.1, "PBE0-D3(BJ)": -41.7, "r²SCAN-D4": -40.0, "range": "5.1 kJ/mol, 12% of their mean size", "signs": "agree"}, "entropy_at_298_K_J_mol_K": -195.1, "parting": ["Mo–Br 2.44 Å, order 0.96", "H–O 0.97 Å, order 0.90"], "forming": ["Mo–O 2.44 Å, order 0.22", "H–Br 2.69 Å, order 0.00"], "charge_on_the_first_reactants_atoms_e": -0.04}]}], "rates": {"°C": [100, 200, 300, 400], "log10_rate_constant_cm3_per_molecule_and_s": {"ωB97M-V": [-21.9, -20.9, -20.2, -19.7], "PW6B95-D3(BJ)": [-21.3, -20.4, -19.8, -19.3], "PBE0-D3(BJ)": [-21.3, -20.4, -19.8, -19.3], "r²SCAN-D4": [-21.0, -20.2, -19.6, -19.2], "range": [0.9, 0.7, 0.6, 0.5]}, "ωB97M-V_log10_chance_per_collision": [-12.3, -11.3, -10.7, -10.2], "ωB97M-V_limited_at_300_°C_by": "a saddle", "ωB97M-V_tunnelling_factor_at_the_highest_saddle": [1.3, 1.2, 1.1, 1.1]}, "doubts": ["Some of these results are doubtful; see the notes after them."], "notes_on_the_results": {"doubts": ["The highest saddle is also held by another of the model's groups (Mo–H 2.54 Å, order 0.12). Unless that is a neighbouring group of the site itself, a surface may not offer it, so the saddle may lie too low."]}, "run_times": ["search over shapes, conformers and spins, with the learned potential OrbMol-v2, 4 runs (2 to 18 atoms): 14 to 104 s each on 4 vCPUs (AMD EPYC).", "ωB97X-D3(BJ) relaxations and vibrations, and single points in four functionals, in PySCF, 2 runs (5 to 15 atoms): 280 to 1,181 s each on 8 vCPUs (AMD EPYC).", "ωB97X-D3(BJ) relaxations and vibrations, and single points in four functionals, in PySCF (18 atoms): 6,116 s on 16 vCPUs (AMD EPYC).", "ωB97X-D3(BJ) relaxations and vibrations, and single points in four functionals, in PySCF (2 atoms): 10 s on 4 vCPUs (AMD EPYC).", "search for a reaction's path, with the learned potential OrbMol-v2, 2 runs (20 atoms): 676 to 722 s each on 16 vCPUs (AMD EPYC).", "ωB97X-D3(BJ) saddle search and vibrations, and single points in four functionals, in PySCF (20 atoms): 2,195 s on 32 vCPUs (AMD EPYC).", "ωB97X-D3(BJ) relaxation of a complex, its vibrations, and single points in four functionals, in PySCF (20 atoms): 3,019 s on 32 vCPUs (Intel Xeon)."]}